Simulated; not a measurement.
{"formula": "NbAsO4", "space_group": "Pnna", "property": "band gap", "method": {"name": "HSE06, without phonons or spin–orbit coupling, but for the values that name the coupling", "program": "dft", "known_error": "In our tests on 25 oxides of early transition metals to which it gave 2 to 4 eV, HSE06 missed the measured gap, mostly an edge of absorption, by 0.4 eV on average, and was usually too wide."}, "notes": ["HSE06's band edges were sought on its k-mesh, at points where the ground state's bands lie at or near their edges, and where its own levels pointed to a narrower gap. So a place that symmetry doesn't fix is usually taken from those bands, and is only rough.", "Coordinates of k are in the reciprocal axes of the conventional cell."], "values": {"band_gap_eV": 3.69, "gap_type": "indirect", "valence_top_at": "near k = (0, 0, 0.24)", "conduction_bottom_at": "near k = (0.5, 0.17, 0.5)", "least_direct_gap_eV": 4.07, "least_direct_gap_at": "near k = (0.25, 0, 0.29)", "band_gap_with_spin_orbit_eV": 3.69}, "structure": {"cell": {"a": 5.462, "b": 11.742, "c": 5.029}, "sites": [["Nb", "4d", 0.139, 0.25, 0.25], ["As", "4c", 0.25, 0, 0.6487], ["O", "8e", 0.0874, 0.0899, 0.4161], ["O", "8e", 0.1486, 0.7002, 0.5083]], "relaxed_in": "r²SCAN", "starting_structure": "a guess, made by putting other elements into another crystal's structure, and relaxing or resizing it with learned potentials"}, "ground_state": {"method": "r²SCAN", "program": "dft", "energy_above_hull_meV_per_atom": 52, "band_gap_eV": 2.83, "magnetic_order": "none"}, "notes_on_the_results": {"notes": ["Spin–orbit coupling doesn't change the gap in r²SCAN on this structure, and so is taken not to change HSE06's.", "The remaining notes are on the crystal's structure and ground state.", "Another structure of this formula, one built by analogy with a form of BiNbO₄, in space group P-1, lies 33 meV per atom below the crystal."]}, "run_times": {"this_property": ["HSE06 single point with band energies (24 atoms, 36 k-points, bands at 6 k-points): 39 s on 16 vCPUs (AMD EPYC).", "r²SCAN+SOC single point with band energies (24 atoms, 36 k-points, with a search for the band edges over many further k-points): 21 s on 16 vCPUs (AMD EPYC).", "Together these used 16 vCPU-minutes.", "Of these, the runs added for a study of the band edges with spin–orbit coupling (methods run: r²SCAN+SOC) used 5.6 vCPU-minutes.", "A calculation may also rest on runs that weren't added for it."]}}